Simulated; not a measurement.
{"property": "migration barrier, by several methods", "host": "Ge", "host_structure": "diamond-cubic", "defect": "interstitial As", "charge": 0, "unpaired_electrons": 1, "definition": "The highest point of the lowest path that was found on which the guest can travel without end in at least one direction, counted from the defect's lowest form (a form is a relaxed local minimum), at a fixed charge and spin. As for diffusion in equilibrium, the path needn't pass through that form, though a guest that starts there has to get out of it first. The guest may take a host atom's site while that atom stays beside it (within 3.3 Å for the lowest form, unless the path has a lower one, and about 4.7 Å on the way, or 0.3 Å more in the larger cell). It leaves out the energy to form the defect, and any trapping at others. That path is r²SCAN's, for travel in all three dimensions. A rough first look in r²SCAN tried the charges +3, +1, 0 and −1. This one was taken as the lowest of those over part of the gap. It needn't be the stable one at a given Fermi level.", "in_every_method": "The structures are r²SCAN's, in fixed supercells on the host's r²SCAN lattice, and the other methods' values are at those. A method shares the doubts of those that it builds on. There is no zero-point, thermal or spin–orbit term, and the two functionals have no added dispersion term. The number of unpaired electrons is held.", "check_against_measurements": "The measured barriers were of guests and vacancies, mostly in silicon, all under 2.1 eV, and none of a halogen. RPA+ and CCSD(T) came no nearer than r²SCAN. The search can miss a lower form or path, which no later method would mend, and a measured barrier can include trapping or be along a harder direction.", "methods": [{"method": "r²SCAN", "program": "dft", "how": "Plane-wave PAW DFT, on the host's r²SCAN lattice, with the supercell fixed and all atoms free. Forms were relaxed from many starts and joined by climbing-image elastic bands, in r²SCAN at 420 eV, in 64 sites with 2×2×2 k-points. The search then went on from its low forms and hops in 216 sites with one mean-value k-point. In all it took 94 relaxations and 69 bands in r²SCAN. r²SCAN's barrier is from single points on the deciding structures, at 520 eV with 2×2×2 k-points. Those runs were made earlier, and aren't among the times below.", "known_error": "It missed 20 measured barriers in covalent semiconductors by 0.11 eV on average (at worst 0.75 too low).", "barrier_eV": 0.09}, {"method": "HSE06", "program": "dft", "how": "r²SCAN's value, plus the change from r²SCAN to HSE06 in self-consistent single points, in 64 sites at 520 eV with 2×2×2 k-points.", "known_error": "It missed 20 measured barriers in covalent semiconductors by 0.14 eV on average (at worst 0.76 too low).", "barrier_eV": 0.12}, {"method": "RPA+ on r²SCAN's orbitals", "program": "dft", "how": "r²SCAN's value, plus the change from r²SCAN to exact exchange with random-phase correlation and a local short-range correction, evaluated once on r²SCAN's orbitals. That is for the whole cell of 64 sites at 500 eV, without the cores' correlation, at the one k-point (½, ½, 0).", "known_error": "It missed 19 measured barriers in covalent semiconductors by 0.11 eV on average (at worst 0.78 too low). Another k-point moved its change by up to 0.24 eV in a test with a small gap, and by 0.03 or less in four others.", "doubts": ["Some of these results are doubtful; see the notes after them."], "barrier_eV": 0.1, "each_run_with_its_scf": ["42.4 minutes on 60 vCPUs, with 34 GiB", "49.0 minutes on 60 vCPUs, with 34 GiB"], "notes_on_the_results": {"doubts": ["The program warned of lost_moment, as given below."]}}, {"method": "RPA+ on HSE06's orbitals", "program": "dft", "how": "HSE06's value, plus the change from HSE06 to exact exchange with random-phase correlation and a local short-range correction, evaluated once on HSE06's orbitals. That is for the whole cell of 64 sites at 500 eV, without the cores' correlation, at the one k-point (½, ½, 0).", "known_error": "It missed 20 measured barriers in covalent semiconductors by 0.11 eV on average (at worst 0.77 too low). Other k-points moved its change by up to 0.05 eV in five hops in Si and Ge.", "doubts": ["Some of these results are doubtful; see the notes after them."], "barrier_eV": 0.11, "each_run_with_its_scf": ["69.0 minutes on 60 vCPUs, with 49 GiB", "78.2 minutes on 60 vCPUs, with 49 GiB"], "notes_on_the_results": {"doubts": ["The program warned of gap_may_close and lost_moment, as given below."]}}, {"method": "CCSD(T) embedded in RPA+", "program": "dft", "how": "The value in RPA+ on HSE06's orbitals, plus the change when coupled cluster with singles, doubles and perturbative triples replaces it for a region around the defect, in the same cell and at the same k-point. It keeps about 8 to 11 virtual natural orbitals for each occupied one, with an MP2 correction for more. The rest of the crystal stays in RPA+.", "known_error": "It missed 20 measured barriers in covalent semiconductors by 0.11 eV on average (at worst 0.73 too low). A larger region or more virtual orbitals moved it by up to 0.03 eV in five simple closed-shell hops.", "why_null": "It wasn't run, since a region of whole shells, with all the nearest neighbours of the atoms that change, would have over about 33 occupied orbitals, the limit that was set for these machines' memory.", "barrier_eV": null}], "warnings_in_those_runs": {"lost_moment": "An atom or the cell lost its initial magnetic moment.", "gap_may_close": "In an SCF for embedding: The band gap may be spurious or overestimated because this calculation uses exact exchange with too few k-points."}, "structures": {"about": "r²SCAN's places in the smaller cell, in Å, of the atoms near the change, at the minimum and then at the saddle, where like atoms are paired by nearness. The saddle needn't lie beside the minimum, so the arrows needn't show a single hop, and an atom's periodic image may be nearer to the guest than the place that is shown.", "unit_cell_ang": [[5.675, 0.0, 0.0], [0.0, 5.675, 0.0], [0.0, 0.0, 5.675]], "supercell_ang": [[0.0, -11.35, 0.0], [-11.35, 0.0, 0.0], [0.0, 0.0, -11.35]], "atoms": ["As 0.00 0.00 0.00 → -0.04 -0.03 -0.02", "Ge -1.04 -2.09 0.10 → -0.60 -2.19 0.53", "Ge -2.15 -2.73 2.09 → -2.20 -2.78 2.14", "Ge 0.88 -2.98 -1.02 → 0.96 -3.03 -1.03", "Ge 0.87 0.49 2.15 → 0.86 0.54 2.12", "Ge -2.16 0.57 -0.93 → -2.18 0.54 -0.93", "Ge 2.30 1.79 0.62 → 2.31 1.81 0.61", "Ge -0.66 1.82 -2.40 → -0.68 1.81 -2.38", "Ge -3.53 -4.09 0.60 → -3.53 -4.08 0.58", "Ge 2.13 -1.19 -2.20 → 2.14 -1.18 -2.20"]}, "run_times": ["r²SCAN single point, in the DFT code, 2 runs (65 atoms): 77 to 83 s each on 16 vCPUs (Intel Xeon).", "HSE06 single point, in the DFT code, 2 runs (65 atoms): 464 to 894 s each on 16 vCPUs (AMD EPYC).", "RPA+ single point on r²SCAN's orbitals, in the DFT code, 2 runs (65 atoms): 2,547 to 2,940 s each on 60 vCPUs (Intel Xeon).", "RPA+ single point on HSE06's orbitals, in the DFT code, 2 runs (65 atoms): 4,142 to 4,695 s each on 60 vCPUs (Intel Xeon)."]}